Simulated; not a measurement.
{"formula": "LuPt2Be", "space_group": "Cmcm", "property": "Bader charges", "method": {"name": "r²SCAN, with Bader's analysis of the density", "program": "our DFT code", "known_error": "In our tests on over 100 crystals, our DFT code's and VASP's mean charges of an element differed by 0.01 e in the median, and by about 0.3 e at most, in perchlorates, where our DFT code's match a calculation with all the electrons."}, "notes": ["Sites are numbered by element in the order of the structure's list, and are given only where an element's atoms differ by 0.05 e or more.", "A Bader charge is not an oxidation state: in a salt it's usually smaller, and in an alloy it also counts how the atoms share the space.", "Our own script averages the atoms' charges, and gives any maximum of the density on a bond between two like atoms of a non-metal or metalloid to those atoms.", "Electrons between the atoms, as in an electride, count as an atom's unless the density has a maximum there.", "The values leave out spin–orbit coupling."], "values": {"mean_charges_e": {"Lu": 1.84, "Pt": -1.7, "Be": 1.56}, "charges_of_unlike_sites_e": {"Pt1": -1.73, "Pt2": -1.67}, "mean_basin_volumes_Å3": {"Lu": 13.9, "Pt": 24.8, "Be": 2.1}}, "structure": {"cell": {"a": 3.804, "b": 17.102, "c": 4.03}, "sites": [["Lu", "4c", 0, 0.1048, 0.25], ["Pt", "4c", 0, 0.4497, 0.25], ["Pt", "4c", 0, 0.7487, 0.25], ["Be", "4c", 0, 0.3203, 0.25]], "relaxed_in": "r²SCAN", "starting_structure": "a guess, made by putting other elements into another crystal's structure, and relaxing or resizing it with learned potentials"}, "ground_state": {"method": "r²SCAN", "program": "our DFT code", "energy_above_hull_meV_per_atom": 0, "magnetic_order": "none"}, "run_times": {"this_property": ["Our DFT code, r²SCAN single point with Bader charges (8 atoms, 720 k-points): 61 s on 4 vCPUs (Intel Xeon)."]}}